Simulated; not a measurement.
{"formula": "Cu5Ge4", "space_group": "C2", "property": "orbital make-up of the electronic states", "method": {"name": "r²SCAN, with Löwdin's projections of the states", "program": "our DFT code", "known_error": "In our tests on 61 crystals, our DFT code and VASP agreed within 0.05 eV on a centre and 1 point on a share nine times in ten, but another choice of orbitals often changes a share by 10 to 60% of itself, and typically moves a centre by 0.1 eV, or by 0.3 for an early metal's d and 0.7 for a metal's p."}, "notes": ["Our DFT code projects the states on free atoms' orbitals, made orthogonal by Löwdin's method, and our own script averages over energy, so counts and shares are approximate.", "A shell's centre is the mean energy of the middle 80% of its filled states, over all its element's atoms, and its marks are the means around their 10% and 90% points. Its count includes its share of the bonds, so a formally empty shell has one too.", "Energies are from the Fermi level, and states are counted down to −12 eV, or −17 for Ge 4s and Ge 4p. A shell may have gaps between its marks, so its centre is a mean and needn't be a level. Weight in a distant band can pull a mark far out, and the centre too.", "Densities of states are of both spins, and are converged to about 5%, except beside narrow peaks and in dips. Those at the Fermi level are averaged over about 0.1 eV, so beside a steep edge they take in its tail.", "The rest of the states lies in shells that aren't named, such as most elements' outer s, or in no orbital, as between the atoms. Most metals' empty p shells aren't projected on, so their neighbours' counts and shares take in part of that weight."], "values": {"filled_shells": {"Cu 3d": {"electrons_per_atom": 9.7, "centre_eV": -3.77, "lower_mark_eV": -5.1, "upper_mark_eV": -2.6}, "Ge 4s": {"electrons_per_atom": 1.7, "centre_eV": -8.52, "lower_mark_eV": -11.2, "upper_mark_eV": -2.0}, "Ge 4p": {"electrons_per_atom": 3.0, "centre_eV": -3.73, "lower_mark_eV": -7.6, "upper_mark_eV": -0.7}}, "states_at_the_fermi_level_per_eV_per_atom": 0.32, "mean_states_per_eV_per_atom_in_ranges_from_the_fermi_level": {"−1.5 to 0 eV": 0.37, "−0.3 to 0 eV": 0.33, "0 to 0.3 eV": 0.31, "0 to 1.5 eV": 0.32}, "shares_at_the_fermi_level_percent": {"Ge 4p": 57, "Cu 3d": 20, "Ge 4s": 13, "the rest": 10}, "states_at_the_fermi_level_per_eV_per_atom_of_its_element": {"Cu 3d": 0.12, "Ge 4s": 0.092, "Ge 4p": 0.42}}, "structure": {"cell": {"a": 11.808, "b": 6.812, "c": 9.849, "beta": 90.34}, "sites": [["Cu", "2a", 0, 0, 0], ["Cu", "4c", 0.0011, 0.3313, 0.8742], ["Cu", "4c", 0.0031, 0.3363, 0.6228], ["Cu", "4c", 0.1638, 0.8417, 0.874], ["Cu", "4c", 0.1661, 0.8407, 0.623], ["Cu", "4c", 0.1694, 0.8318, 0.378], ["Cu", "4c", 0.166, 0.8374, 0.1262], ["Cu", "4c", 0.1686, 0.1717, 0.7493], ["Ge", "2a", 0, 0.6444, 0], ["Ge", "2b", 0, 0.6679, 0.5], ["Ge", "4c", 0.0096, 0.9905, 0.2673], ["Ge", "4c", 0.1536, 0.4942, 0.2508], ["Ge", "4c", 0.1652, 0.5272, 0.7503], ["Ge", "4c", 0.1677, 0.1711, 0.4819], ["Ge", "4c", 0.178, 0.1805, 0.0153]], "relaxed_in": "r²SCAN", "starting_structure": "a guess, made by putting other elements into another crystal's structure, and relaxing or resizing it with learned potentials"}, "ground_state": {"method": "r²SCAN", "program": "our DFT code", "energy_above_hull_meV_per_atom": 110, "magnetic_order": "none"}, "notes_on_the_results": {"notes": ["Within 1.5 eV of the Fermi level the density of states, per eV and atom and averaged over about 0.1 eV, is highest (0.58) at the lower end of that range. Within 1.5 eV of the Fermi level it is lowest (0.26) at −1.05 eV."]}, "run_times": {"this_property": ["Our DFT code, r²SCAN single point with density of states (27 atoms, 144 k-points, 847-point k-mesh for the density of states): 21 min on 16 vCPUs (Intel Xeon)."]}}